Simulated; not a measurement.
{"formula": "FrAuPo2", "space_group": "P4/mbm", "property": "band gap", "method": {"name": "HSE06, without phonons or spin–orbit coupling, but for the values that name the coupling", "program": "dft", "known_error": "We have no test against measurement on compounds of Po or At, and in our tests on 56 of Tl, Pb or Bi, HSE06 without spin–orbit coupling missed the measured gap by 0.5 eV on average, and was usually too wide."}, "notes": ["HSE06's band edges were sought on its k-mesh, at points where the ground state's bands lie at or near their edges, and where its own levels pointed to a narrower gap. So a place that symmetry doesn't fix is usually taken from those bands, and is only rough.", "The change that spin–orbit coupling makes to the gap is from HSE06 made self-consistent with it.", "The gap with the coupling is the one to compare with measurement.", "In our tests on 16 gaps under 4 eV, HSE06 with the coupling was 0.2 eV narrower than measured on average, and it can be 1 eV narrower in an ionic crystal.", "Coordinates of k are in the reciprocal axes of the conventional cell.", "The remaining notes are on the crystal's structure and ground state.", "Nearly all the compounds of Fr and Po from which the hull is built are copies of like elements' compounds, so a missing competing phase is likelier than usual.", "The ground state's two gaps alone don't show whether spin–orbit coupling has inverted the bands."], "structure": {"cell": {"a": 8.892, "c": 4.172}, "sites": [["Fr", "2a", 0, 0, 0], ["Au", "2d", 0, 0.5, 0], ["Po", "4h", 0.1442, 0.6442, 0.5]], "relaxed_in": "r²SCAN+rVV10", "starting_structure": "a guess, made by putting other elements into another crystal's structure, with its cell estimated from like compounds, by learned potentials and a fit to DFT's volumes"}, "values": {"band_gap_eV": 0.95, "gap_type": "indirect", "valence_top_at": "Γ", "conduction_bottom_at": "near k = (0.43, 0.43, 0.21)", "least_direct_gap_eV": 1.39, "least_direct_gap_at": "near k = (0.33, 0.33, 0.17)", "band_gap_with_spin_orbit_eV": 0.18, "least_direct_gap_with_spin_orbit_eV": 0.93}, "ground_state": {"method": "r²SCAN+rVV10", "program": "dft", "energy_above_hull_meV_per_atom": 49, "band_gap_eV": 0.78, "band_gap_with_spin_orbit_eV": 0.1, "magnetic_order": "none"}, "run_times": {"this_property": ["HSE06 single point with band energies, 2 runs (8 atoms, bands at 8 k-points): 34 s (45 k-points) and 41 s (54 k-points) on 32 vCPUs (Intel Xeon).", "HSE06 single point with band energies (8 atoms, 12 k-points, bands at 7 k-points): 18 s on 16 vCPUs (AMD EPYC).", "HSE06+SOC single point with band energies, 4 runs (8 atoms, 45 k-points): from 70 min (bands at 9 k-points) to 2.7 h (bands at 8 k-points) on 16 vCPUs, summing to 7.1 h.", "Together these used 115 vCPU-hours."]}}